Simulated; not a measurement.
{"title": "Ge dissolved in ordered Ti₂CN", "series": ["Ge in conducting nitrides, between the sites", "Ge in conducting nitrides, on a metal's site", "Ge in conducting nitrides, on a non-metal's site", "Guests in ordered Ti₂CN, between the sites", "Guests in ordered Ti₂CN, on the C site", "Guests in ordered Ti₂CN, on the N site", "Guests in ordered Ti₂CN, on the Ti site"], "method": "Plane-wave PAW DFT in our DFT code, in a neutral periodic cell of the ideal crystal, of fixed size, at 0 K, with no zero-point energy or spin–orbit coupling. The learned potential PET-OMat-S 1.0 proposed starting structures, and gives none of the values. r²SCAN relaxed them with quicker settings: a 2×2×2 k-mesh, a smearing of 0.2 eV, coarser grids, larger cores for a host's late metals, and plane waves that fade out around 390 eV. r²SCAN's energies are single points at those structures, on a 6×6×6 mesh (interpolated from a coarser one) with that cutoff at 510 eV and a search for lower electronic and magnetic states, and are extrapolated from a smearing of 0.1 eV to none. PBEsol, RPBE and optB86b-vdW gave single points on the coarse mesh, with spin only where r²SCAN has moments and with those structures stretched to each one's own lattice, and take r²SCAN's correction for the mesh.", "definitions": "A solution energy is that of putting one guest atom in the crystal, and is positive where that costs energy. The guest comes from diamond-cubic Ge. A removed host atom joins its own pure element (hexagonal close-packed Ti; diamond; N₂ gas), so energies for different sites aren't for one equilibrium. A relaxation volume is by how much the defect would swell the crystal at a fixed shape (which the bulk modulus also assumes), from the cell's pressure. The strain energy is roughly what that swelling would take off the solution energy, and hasn't been taken off.", "known_errors": "These solution energies haven't been checked against measurements. In tests, a final mesh 1.6 times as dense moved 9 solution energies by 0.03 eV on average (0.9% of their size, and 0.06 eV at most). Cells of twice the size moved 15 solution energies by 0.05 eV on average (1.4% of their size, and 0.19 eV at most). VASP in our DFT code's place moved 9 solution energies by 0.01 eV on average (0.3% of their size, and 0.03 eV at most).", "host": {"name": "ordered Ti₂CN", "structure": "rock salt with C and N in the γ-LiFeO₂ order, as a model of the random alloy", "space_group": "I4_1/amd (141)", "r²SCAN lattice constants, Å": [4.272, 4.272, 8.582], "r²SCAN bulk modulus, GPa": 280, "supercell": "128 sites, at least 12.08 Å from their images", "formation energy, eV per atom": {"r²SCAN": -1.54, "PBEsol": -1.47, "RPBE": -1.24, "optB86b-vdW": -1.49}, "r²SCAN mean Bader charges, e": {"Ti": 1.83, "C": -1.9, "N": -1.76}}, "sites": {"on the Ti site": {"solution energy, eV": {"against pure Ti": {"r²SCAN": 5.92, "PBEsol": 5.55, "RPBE": 5.48, "optB86b-vdW": 5.66}}, "agreement": "r²SCAN, PBEsol, RPBE and optB86b-vdW put it from 5.48 to 5.92 eV, a spread of 7% of r²SCAN's value.", "in r²SCAN": {"guest's nearest atoms' distances, Å": {"C": [2.05, 2.07, 2.07], "N": [2.13, 2.13, 2.24]}, "guest's Bader charge, e": 1.71, "guest's Bader volume, Å³": 8.4, "guest's moment, μB": 0.0, "relaxation volume, Å³": 0.9, "those distances in the perfect crystal, Å": {"C": [2.12, 2.14, 2.14], "N": [2.14, 2.14, 2.17]}, "guest's distance from the site, Å": 0.08, "largest move of a host atom, Å": 0.06, "strain energy of the fixed cell, eV": 0.0, "atoms around the guest (x y z from it, Å)": "C 0.00 0.00 2.05; C 0.00 2.07 -0.10; C 0.00 -2.07 -0.10; N 2.12 0.00 -0.10; N -2.13 0.00 -0.10; N 0.00 0.00 -2.24; Ti 0.00 -2.16 2.04; Ti 0.00 2.16 2.04; Ti 2.16 0.00 2.09; Ti -2.16 0.00 2.09; Ti 2.16 -2.15 -0.12; Ti 2.16 2.15 -0.12; Ti -2.16 -2.15 -0.12; Ti -2.16 2.15 -0.12; Ti 0.00 -2.14 -2.24; Ti 0.00 2.14 -2.24; Ti 2.14 0.00 -2.27; Ti -2.14 0.00 -2.27"}}, "on the C site": {"solution energy, eV": {"against pure C": {"r²SCAN": 4.99, "PBEsol": 4.48, "RPBE": 4.62, "optB86b-vdW": 4.59}}, "agreement": "r²SCAN, PBEsol, RPBE and optB86b-vdW put it from 4.48 to 4.99 eV, a spread of 10% of r²SCAN's value.", "in r²SCAN": {"guest's nearest atoms' distances, Å": {"Ti": [2.32, 2.32, 2.32, 2.32, 2.33, 2.33]}, "guest's Bader charge, e": -1.11, "guest's Bader volume, Å³": 16.6, "guest's moment, μB": 0.0, "relaxation volume, Å³": 12.7, "those distances in the perfect crystal, Å": {"Ti": [2.12, 2.12, 2.14, 2.14, 2.14, 2.14]}, "guest's distance from the site, Å": 0.0, "largest move of a host atom, Å": 0.21, "strain energy of the fixed cell, eV": 0.11, "atoms around the guest (x y z from it, Å)": "Ti 2.32 0.00 -0.02; Ti -2.32 0.00 -0.02; Ti 0.00 2.32 0.02; Ti 0.00 -2.32 0.02; Ti 0.00 0.00 2.33; Ti 0.00 0.00 -2.33; C 0.00 2.15 2.16; C 0.00 -2.15 2.16; N -2.15 -2.15 0.00; N -2.15 2.16 0.00; N 2.15 -2.15 0.00; N 2.15 2.16 0.00; C -2.15 0.00 -2.16; C 2.15 0.00 -2.16; N 0.00 -2.15 -2.16; N 0.00 2.15 -2.16; N 2.15 0.00 2.17; N -2.15 0.00 2.17"}}, "on the N site": {"solution energy, eV": {"against pure N": {"r²SCAN": 6.62, "PBEsol": 6.32, "RPBE": 5.7, "optB86b-vdW": 6.36}}, "agreement": "r²SCAN, PBEsol, RPBE and optB86b-vdW put it from 5.70 to 6.62 eV, a spread of 14% of r²SCAN's value.", "in r²SCAN": {"guest's nearest atoms' distances, Å": {"Ti": [2.33, 2.33, 2.33, 2.33, 2.33, 2.33]}, "guest's Bader charge, e": -1.08, "guest's Bader volume, Å³": 16.5, "guest's moment, μB": 0.0, "relaxation volume, Å³": 14.1, "those distances in the perfect crystal, Å": {"Ti": [2.14, 2.14, 2.14, 2.14, 2.17, 2.17]}, "guest's distance from the site, Å": 0.0, "largest move of a host atom, Å": 0.2, "strain energy of the fixed cell, eV": 0.14, "atoms around the guest (x y z from it, Å)": "Ti 0.00 0.00 -2.33; Ti 0.00 0.00 2.33; Ti 0.00 2.33 -0.02; Ti 2.33 0.00 0.02; Ti -2.33 0.00 0.02; Ti 0.00 -2.33 -0.02; C -2.15 2.16 0.00; C 2.15 2.16 0.00; C -2.15 -2.16 0.00; C 2.16 -2.16 0.00; C 0.00 2.16 -2.16; C 0.00 -2.16 -2.16; C 2.16 0.00 2.17; C -2.16 0.00 2.17; N -2.16 0.00 -2.17; N 2.16 0.00 -2.17; N 0.00 2.16 2.18; N 0.00 -2.16 2.18"}}, "added, as an interstitial": {"solution energy, eV": {"r²SCAN": 9.02, "PBEsol": 8.48, "RPBE": 8.38, "optB86b-vdW": 8.57}, "agreement": "r²SCAN, PBEsol, RPBE and optB86b-vdW put it from 8.38 to 9.02 eV, a spread of 7% of r²SCAN's value.", "in r²SCAN": {"form": "The guest is on a site of N, 0.06 Å from its centre. An atom of N (3.2 Å from the guest) stands on a site of C. An atom of C (1.9 Å from the guest) lies off the sites, 1.41 Å from an atom of C.", "guest's nearest atoms' distances, Å": {"C": [1.85], "Ti": [2.33, 2.34, 2.36, 2.37]}, "guest's Bader charge, e": -0.51, "guest's Bader volume, Å³": 14.7, "guest's moment, μB": 0.0, "relaxation volume, Å³": 21.9, "atoms around the guest (x y z from it, Å)": "C 1.24 0.69 -1.19; Ti -0.03 -2.33 0.06; Ti -0.01 0.06 2.34; Ti -2.36 0.05 -0.01; Ti 0.05 2.37 -0.03; Ti -0.17 -0.08 -2.40; Ti 2.42 -0.06 0.23; C 2.09 0.04 -2.13; C 2.15 -2.11 0.03; C -2.17 -2.10 0.01; C -0.01 -2.11 2.17; N -0.03 -2.12 -2.18; N -2.16 0.06 2.17; C -2.14 2.20 0.00; C 0.00 2.21 2.16; C -2.21 0.04 -2.17; N 2.17 0.04 2.23; N -0.12 2.32 -2.25; N 2.24 2.34 0.15", "strain energy of the fixed cell, eV": 0.34}}}, "run_times": ["r²SCAN relaxation of the perfect supercell, in our DFT code (128 atoms): 63 s on 16 vCPUs (AMD EPYC).", "r²SCAN single points at the full cutoff, on the fine mesh with a search for lower electronic states, and on the coarse mesh, in our DFT code (128 atoms): 909 s on 16 vCPUs (AMD EPYC).", "single points in PBEsol, RPBE, optB86b-vdW, in our DFT code (128 atoms): 143 s on 8 vCPUs (AMD EPYC).", "relaxations of a reference crystal or molecule in each functional, in our DFT code, 10 runs (2 to 8 atoms): 5 to 119 s each on 8 vCPUs (AMD EPYC).", "a search for single sites' forms with the learned potential PET-OMat-S 1.0, which only proposes structures, 3 runs (128 atoms): 64 to 88 s each on 4 vCPUs (AMD EPYC).", "r²SCAN relaxations of one site, in our DFT code, 3 runs (128 atoms): 81 to 94 s each on 8 vCPUs (AMD EPYC 9755).", "r²SCAN single points at the full cutoff, on the fine mesh with a search for lower electronic states, and on the coarse mesh, in our DFT code, 9 runs (128 to 129 atoms): 38 to 46 s each on one H100.", "single points in PBEsol, RPBE, optB86b-vdW, in our DFT code, 4 runs (128 to 129 atoms): 11 to 39 s each on one H100.", "a search for forms and paths with the learned potential PET-OMat-S 1.0, which only proposes structures, 2 runs (129 atoms): 2,425 to 2,816 s each on 8 vCPUs (AMD EPYC).", "a stretch of the search for the lowest path, which is many r²SCAN relaxations and elastic bands, in our DFT code (129 atoms): 212 s on one H100."]}